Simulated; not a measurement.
{"formula": "PdSb2S4", "space_group": "P2_1/c", "property": "Bader charges", "method": {"name": "r²SCAN+rVV10, with Bader's analysis of the density", "program": "our DFT code", "known_error": "In our tests on over 100 crystals, our DFT code's and VASP's mean charges of an element differed by 0.01 e in the median, and by about 0.3 e at most, in perchlorates, where our DFT code's match a calculation with all the electrons."}, "notes": ["A Bader charge is not an oxidation state: in a salt it's usually smaller, and in an alloy it also counts how the atoms share the space.", "Our own script averages the atoms' charges, and gives any maximum of the density on a bond between two like atoms of a non-metal or metalloid to those atoms.", "The values leave out spin–orbit coupling.", "The remaining notes are on the crystal's structure and ground state.", "Without spin–orbit coupling, a narrow gap in r²SCAN+rVV10 of a compound of Sb, Te, Hg or Tl can be too wide as well as too narrow."], "structure": {"cell": {"a": 4.37, "b": 11.988, "c": 6.247, "beta": 97.14}, "sites": [["Pd", "2a", 0, 0, 0], ["Sb", "4e", 0.1462, 0.1499, 0.518], ["S", "4e", 0.1664, 0.6662, 0.6746], ["S", "4e", 0.2692, 0.5474, 0.2133]], "relaxed_in": "r²SCAN+rVV10", "starting_structure": "a guess, made by putting other elements into another crystal's structure, and relaxing or resizing it with learned potentials"}, "values": {"mean_charges_e": {"Pd": 0.39, "Sb": 1.23, "S": -0.71}, "mean_basin_volumes_Å3": {"Pd": 19.0, "Sb": 23.1, "S": 24.3}}, "ground_state": {"method": "r²SCAN+rVV10", "program": "our DFT code", "energy_above_hull_meV_per_atom": 0, "magnetic_order": "none"}, "notes_on_the_results": {"notes": ["The remaining notes are on the crystal's structure and ground state.", "The crystal's relaxation began in space group P-1 with 14 atoms in the primitive cell, and ended within 0.03 Å of the higher symmetry of space group P2_1/c."]}, "run_times": {"this_property": ["Our DFT code, r²SCAN+rVV10 single point with Bader charges (14 atoms, 120 k-points): 18 s on 16 vCPUs (AMD EPYC)."]}}